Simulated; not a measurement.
{"series": "Defects on a site of La in rhombohedral LaAlO3, at the charge +1", "what_changes": "the guest", "about": "These values are gathered from the members' own records, and the series may have further members that aren't given here. A pair of members is compared in the methods that have both. The methods disagree on it if two put it in opposite orders, each by more than any stated margin, and it's otherwise too close to tell if one is within that margin. Signs are counted likewise. A percentage is null where the mean size is within the margin. Agreement between methods doesn't show that they're right.", "quantities": [{"quantity": "the relaxation volume with the Fermi level tied to the conduction band's edge, in Å³", "methods_and_checks": ["Plane-wave PAW DFT, from supercells' stresses, with each method on its own lattice. Against measurements, and as a share of their mean size, HSE06 missed the volumes of 12 dopants in Si, Ge, GaAs and diamond by 20% on average, the pressure shifts of 16 levels in Si, Ge, GaAs and InP by 19%, and the traceless dipoles of 6 defects in Si and diamond by 26%, with every clear sign right. Most of those levels' shifts are largely the band's own. No other host was checked, and so no oxide or nitride."], "members": [{"member": "Ca on a site of La", "HSE06": -2.7, "DD-r²SCAN": -2.3, "HSEsol": -3.2}, {"member": "Sr on a site of La", "HSE06": -0.1, "DD-r²SCAN": 0.3, "HSEsol": -0.9}], "agreement": {"margin": 0.7, "all methods": {"on_each_member's_sign": {"agree": 1, "disagree": 0, "too_close_to_tell": 1}, "on_each_pair's_order": {"agree": 1, "disagree": 0}}, "DD-r²SCAN against HSE06": {"on_each_member's_sign": {"agree": 1, "disagree": 0, "too_close_to_tell": 1}, "on_each_pair's_order": {"agree": 1, "disagree": 0}, "mean_difference": 0.4, "mean_absolute_difference_as_percent_of_the_mean_size": 28.6, "mean_absolute_difference_in_changes_between_members_as_percent_of_their_mean_size": 0.0}, "HSEsol against HSE06": {"on_each_member's_sign": {"agree": 1, "disagree": 0, "too_close_to_tell": 1}, "on_each_pair's_order": {"agree": 1, "disagree": 0}, "mean_difference": -0.65, "mean_absolute_difference_as_percent_of_the_mean_size": 46.4, "mean_absolute_difference_in_changes_between_members_as_percent_of_their_mean_size": 11.5}}}]}